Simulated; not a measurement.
{"material": "Pm-3m PrHg(100) on Cm InGa₃N₄(010) [wurtzite (11-20)]", "family": "metals on semiconductors and insulators", "design": {"substrate": "InGa3N4", "film": "PrHg", "fit": 1}, "method": "One abrupt interface between two stoichiometric slabs in vacuum, at 0 K, with the film strained to the substrate. Indices are on the axes of each space group's standard setting. Each crystal was relaxed beforehand in r²SCAN+rVV10 in VASP. The learned potential PET-MAD ranked its faces and endings, and with D3 chose the arrangement, and but for magnetic metals and some other magnets set the film's thinning and inner displacements and each slab's far face, which DFT holds as they are. r²SCAN+rVV10 in our DFT code (PAW, 480 eV, dipole correction) relaxed up to 6 Å on each side of the interface, and the same atoms of each slab alone, for up to three pairs of endings. The values are those of the pair with the highest work of separation less the cost of its two cuts, which is the potential's less what the bare slabs gain in DFT. Band edges are those of the unstrained bulk crystals in HSE06, plus any spin–orbit shift from r²SCAN in VASP, lined up by the atoms' potentials in each slab's middle, and followed to the interface along any field there.", "check_against_measurements": {"summary": "The barriers were compared with published measurements on 249 pairs, whatever face was measured and with a pair's two barriers related by its measured gap, and were 0.45 eV off for electrons and 0.53 for holes (root mean square), with the largest misses on wide gaps. Their differences between two substrates under one metal beat predicting none, though for electrons only narrowly without the gaps of over 5 eV, but those between two metals on one substrate didn't: they were 0.44 eV off against 0.38, though 70% of those measured at 0.2 eV or more had the right sign. The works were compared with those of 62 pairs, mostly from liquid drops on ceramics or glass and then raised by 28% (the median by which the solid metals' calculated surface energies exceed their liquids' measured surface tensions), and were 0.76 J/m² too high on average, most of all on nitrides, SiC and diamond, and their differences were worse than predicting none (1.04 against 0.54 J/m²). The dipole is unchecked. Where two metals' barriers were calculated to differ by 0.65 eV or more, the measured difference was typically a third of that, so a ranking of metals is the calculation's, and may not hold in real contacts. The 25 electron barriers that were calculated at 0.6 eV or less, with 1.5 eV or more for holes, were 0.5 eV too low on average. About a fifth of the library was added after this comparison: most of its magnets, ordered alloys and semimetals, every crystal of over 24 atoms, and those with Pr, Nd or a noble gas. Eleven electron barriers with those metals, seven of them Cr's, were then 0.77 eV off, or 0.43 without Cr on BN, which was 2.2 eV too low. Three more were stopped unfinished.", "properties": {"electron barrier": {"bar": "missed, with an error in a change of substrate of 0.63 eV, against a bar of 0.40 and 1.31 for predicting no change", "least_change_taken_as_resolved": "0.65 eV"}, "hole barrier": {"bar": "missed, with an error in a change of substrate of 0.80 eV, against a bar of 0.40 and 1.71 for predicting no change", "least_change_taken_as_resolved": "0.8 eV"}}, "failed": {"a barrier's change between two metals on one substrate": "an error of 0.44 eV, against a bar of 0.40 and 0.38 for predicting no change", "work of separation": "an error in a change of 1.04 J/m², against a bar of 0.45 and 0.54 for predicting no change"}}, "known_limit": "Against measurements of liquid metals on crystals with a gap, this method's works of separation did worse than predicting no change. They are those of ideal, clean faces, and can be many times the measured ones, above all on diamond, SiC and nitrides. Our DFT code often warns that a k-mesh, which is shifted off Γ, lacks the crystal's symmetry. For 107 bulk crystals with that warning, the HSE06 gaps were within 0.1 eV of VASP's. Its effect on the slabs is untested.", "warnings": ["The 4f electrons of Pr are held in the core, as for a trivalent atom, by pslibrary's PAW files with an added f projector that was set by agreement with VASP.", "InGa₃N₄ is a small ordered cell, which stands for a crystal whose mixed atoms are usually disordered. Its gap and band edges may differ from a random one's by a few tenths of an eV.", "Nothing tests how far the two crystals would react in time, or whether this interface could be grown. Other faces, endings or oxygen contents can give very different values."], "substrate": {"formula": "InGa3N4", "space_group": "Cm", "lattice_lengths_A": [12.058, 3.263, 5.677], "face": "(010)", "cells_in_the_ending": 1, "outer_planes_before_relaxing": "InGa₃N₄, InGa₃N₄ at 1.6 Å", "on_the_relaxed_bare_face": "each element's outermost atom lies at a depth of 0.0 Å for N, 0.1 Å for In and 0.4 Å for Ga", "hse06_gap_eV": 2.19, "r2scan_rvv10_gap_without_spin_orbit_coupling_eV": 1.36, "spin_orbit_coupling_included": true, "bare_ionisation_energy_eV": 6.17, "bare_electron_affinity_eV": 3.99}, "film": {"formula": "PrHg", "space_group": "Pm-3m", "lattice_lengths_A": [3.825, 3.825, 3.825], "face": "(100)", "cells_in_the_ending": 1, "outer_planes_before_relaxing": "Pr, Hg at 1.9 Å", "on_the_relaxed_bare_face": "each element's outermost atom lies at a depth of 0.0 Å for Pr and 1.6 Å for Hg", "note": "The lattice lengths are the unstrained crystal's, and the bare levels the strained film's.", "bare_work_function_eV": 3.06}, "fit": "4 cells of PrHg(100) on 1 of InGa₃N₄(010), with [011] along [001], in 60.5 Å² and 144 atoms; the film is strained by +5.0% and −1.4% in the plane and −2.8% along its normal", "values": {"electron_barrier_eV": 0.53, "hole_barrier_eV": 1.66, "work_of_separation_J_per_m2": 2.99, "shortest_distance_across_A": 2.25, "interface_dipole_eV": -1.45}, "standard_errors": {}, "definitions": {"electron_barrier_eV": "The substrate's conduction edge less the Fermi level.", "hole_barrier_eV": "The Fermi level less the substrate's valence edge.", "work_of_separation_J_per_m2": "The energy to part the interface into two relaxed slabs, with the film still strained.", "shortest_distance_across_A": "The shortest distance between an atom of the substrate and one of the film.", "interface_dipole_eV": "How far joining raises the film's levels against the substrate's, from where a common vacuum level puts them."}, "search": ["the learned potential PET-MAD, with D3's dispersion, relaxed 32 placings of 2 pairs of endings, and has a work of separation of 3.10 J/m² for this one", "InGa₃N₄ ends, before relaxing and in one cell of its face, in InGa₃N₄, InGa₃N₄ at 1.6 Å", "PrHg ends, before relaxing and in one cell of its face, in Pr, Hg at 1.9 Å", "InGa₃N₄'s indices are on its ordered cell's axes, and its (010) is the (11-20) face of its parent wurtzite", "the potential has no spin, and was given La in place of Pr"], "other_endings": [], "bonding": "shortest distance across 2.25 Å (Pr–N, the film's atom first); contacts within 1.17 times their covalent radii and 0.7 Å of both atoms' shortest: Pr–N 6.6 per nm² at 2.25–2.32 Å", "structure": {"cell_A": [[5.677, 0.0, 0.0], [0.051, 10.665, 0.0], [0.0, 0.0, 50.4]], "symbols": "In Ga Ga Ga N N N N In Ga Ga Ga N N N N In Ga Ga Ga N N N N In Ga Ga Ga N N N N In Ga Ga Ga N N N N In Ga Ga Ga N N N N In Ga Ga Ga N N N N In Ga Ga Ga N N N N In Ga Ga Ga N N N N In Ga Ga Ga N N N N In Ga Ga Ga N N N N In Ga Ga Ga N N N N In Ga Ga Ga N N N N In Ga Ga Ga N N N N Hg Pr Hg Pr Hg Pr Hg Pr Hg Pr Hg Pr Hg Pr Hg Pr Hg Pr Hg Pr Hg Pr Hg Pr Hg Pr Hg Pr Hg Pr Hg Pr", "substrate_atoms": 112, "positions_from_the_learned_potential_A": [[2.76, 5.26, 6.92], [1.18, 2.55, 7.22], [2.64, 10.59, 7.19], [1.16, 7.87, 7.27], [2.9, 3.23, 6.98], [0.99, 0.77, 6.77], [2.8, 8.75, 7.11], [0.87, 6.09, 6.92], [5.63, 0.02, 8.44], [3.83, 8.04, 8.58], [5.7, 5.36, 8.51], [3.82, 2.66, 8.56], [5.69, 8.57, 8.64], [3.92, 6.1, 8.47], [0.02, 3.35, 8.57], [3.65, 0.7, 8.58], [2.88, 5.35, 10.17], [0.97, 2.7, 10.24], [2.79, 0.01, 10.22], [0.98, 7.96, 10.25], [2.87, 3.22, 10.21], [1.02, 0.77, 10.15], [2.85, 8.67, 10.23], [0.86, 6.0, 10.19], [0.0, 0.0, 11.83], [3.82, 8.04, 11.83], [5.67, 5.35, 11.83], [3.78, 2.62, 11.83], [0.04, 8.54, 11.83], [3.91, 6.12, 11.83], [5.66, 3.35, 11.83], [3.67, 0.67, 11.83], [2.87, 5.33, 13.46], [0.95, 2.71, 13.46], [2.81, 0.02, 13.46], [0.97, 7.96, 13.46], [2.86, 3.21, 13.46], [1.05, 0.78, 13.46], [2.85, 8.68, 13.46], [0.86, 6.0, 13.46], [0.0, 0.0, 15.09], [3.82, 8.04, 15.09], [5.67, 5.35, 15.09], [3.78, 2.62, 15.09], [0.04, 8.54, 15.09], [3.91, 6.12, 15.09], [5.66, 3.35, 15.09], [3.67, 0.67, 15.09], [2.87, 5.33, 16.72], [0.95, 2.71, 16.72], [2.81, 0.02, 16.72], [0.97, 7.96, 16.72], [2.86, 3.21, 16.72], [1.05, 0.78, 16.72], [2.85, 8.68, 16.72], [0.86, 6.0, 16.72], [0.0, 0.0, 18.36], [3.82, 8.04, 18.36], [5.67, 5.35, 18.36], [3.78, 2.62, 18.36], [0.04, 8.54, 18.36], [3.91, 6.12, 18.36], [5.66, 3.35, 18.36], [3.67, 0.67, 18.36], [2.87, 5.33, 19.99], [0.95, 2.71, 19.99], [2.81, 0.02, 19.99], [0.97, 7.96, 19.99], [2.86, 3.21, 19.99], [1.05, 0.78, 19.99], [2.85, 8.68, 19.99], [0.86, 6.0, 19.99], [0.0, 0.0, 21.62], [3.82, 8.04, 21.62], [5.67, 5.35, 21.62], [3.78, 2.62, 21.62], [0.04, 8.54, 21.62], [3.91, 6.12, 21.62], [5.66, 3.35, 21.62], [3.67, 0.67, 21.62], [2.87, 5.33, 23.25], [0.95, 2.71, 23.25], [2.81, 0.02, 23.25], [0.97, 7.96, 23.25], [2.86, 3.21, 23.25], [1.05, 0.78, 23.25], [2.85, 8.68, 23.25], [0.86, 6.0, 23.25], [0.01, 0.01, 24.92], [3.82, 8.04, 24.86], [5.68, 5.35, 24.87], [3.78, 2.64, 24.86], [5.71, 8.56, 24.85], [3.91, 6.11, 24.91], [5.65, 3.35, 24.86], [3.68, 0.68, 24.87], [2.9, 5.37, 26.58], [0.94, 2.72, 26.46], [2.85, 0.03, 26.48], [0.95, 7.99, 26.46], [2.82, 3.24, 26.48], [1.08, 0.79, 26.57], [2.83, 8.69, 26.48], [0.88, 6.04, 26.49], [0.2, 0.11, 28.37], [3.74, 8.13, 28.13], [0.13, 5.38, 28.15], [3.69, 2.68, 28.12], [5.67, 8.6, 28.03], [3.97, 6.16, 28.26], [5.59, 3.38, 28.0], [3.75, 0.69, 28.08], [0.39, 0.17, 43.63], [3.23, 0.17, 41.88], [0.4, 0.18, 39.94], [3.23, 0.18, 37.98], [0.39, 0.18, 36.12], [3.21, 0.17, 34.15], [0.31, 0.16, 32.1], [3.18, 0.24, 30.2], [0.41, 5.5, 43.63], [3.26, 5.5, 41.88], [0.42, 5.51, 39.94], [3.25, 5.51, 37.98], [0.41, 5.51, 36.12], [3.22, 5.51, 34.19], [0.31, 5.5, 32.31], [3.21, 5.54, 30.25], [3.24, 2.83, 43.63], [0.4, 2.84, 41.88], [3.25, 2.85, 39.94], [0.4, 2.85, 37.98], [3.24, 2.85, 36.12], [0.46, 2.79, 34.14], [3.37, 2.85, 32.22], [0.49, 3.0, 30.16], [3.27, 8.17, 43.63], [0.43, 8.17, 41.88], [3.27, 8.18, 39.94], [0.43, 8.18, 37.98], [3.27, 8.18, 36.12], [0.47, 8.22, 34.14], [3.36, 8.18, 32.18], [0.47, 8.06, 30.15]], "relaxed_positions_A": [[2.76, 5.26, 6.92], [1.18, 2.55, 7.22], [2.64, 10.59, 7.19], [1.16, 7.87, 7.27], [2.9, 3.23, 6.98], [0.99, 0.77, 6.77], [2.8, 8.75, 7.11], [0.87, 6.09, 6.92], [5.63, 0.02, 8.44], [3.83, 8.04, 8.58], [5.7, 5.36, 8.51], [3.82, 2.66, 8.56], [5.69, 8.57, 8.64], [3.92, 6.1, 8.47], [0.02, 3.35, 8.57], [3.65, 0.7, 8.58], [2.88, 5.35, 10.17], [0.97, 2.7, 10.24], [2.79, 0.01, 10.22], [0.98, 7.96, 10.25], [2.87, 3.22, 10.21], [1.02, 0.77, 10.15], [2.85, 8.67, 10.23], [0.86, 6.0, 10.19], [0.0, 0.0, 11.83], [3.82, 8.04, 11.83], [5.67, 5.35, 11.83], [3.78, 2.62, 11.83], [0.04, 8.54, 11.83], [3.91, 6.12, 11.83], [5.66, 3.35, 11.83], [3.67, 0.67, 11.83], [2.87, 5.33, 13.46], [0.95, 2.71, 13.46], [2.81, 0.02, 13.46], [0.97, 7.96, 13.46], [2.86, 3.21, 13.46], [1.05, 0.78, 13.46], [2.85, 8.68, 13.46], [0.86, 6.0, 13.46], [0.0, 0.0, 15.09], [3.82, 8.04, 15.09], [5.67, 5.35, 15.09], [3.78, 2.62, 15.09], [0.04, 8.54, 15.09], [3.91, 6.12, 15.09], [5.66, 3.35, 15.09], [3.67, 0.67, 15.09], [2.87, 5.33, 16.72], [0.95, 2.71, 16.72], [2.81, 0.02, 16.72], [0.97, 7.96, 16.72], [2.86, 3.21, 16.72], [1.05, 0.78, 16.72], [2.85, 8.68, 16.72], [0.86, 6.0, 16.72], [0.0, 0.0, 18.36], [3.82, 8.04, 18.36], [5.67, 5.35, 18.36], [3.78, 2.62, 18.36], [0.04, 8.54, 18.36], [3.91, 6.12, 18.36], [5.66, 3.35, 18.36], [3.67, 0.67, 18.36], [2.87, 5.33, 19.99], [0.95, 2.71, 19.99], [2.81, 0.02, 19.99], [0.97, 7.96, 19.99], [2.86, 3.21, 19.99], [1.05, 0.78, 19.99], [2.85, 8.68, 19.99], [0.86, 6.0, 19.99], [0.0, 0.0, 21.62], [3.82, 8.04, 21.62], [5.67, 5.35, 21.62], [3.78, 2.62, 21.62], [0.04, 8.54, 21.62], [3.91, 6.12, 21.62], [5.66, 3.35, 21.62], [3.67, 0.67, 21.62], [2.87, 5.33, 23.25], [0.95, 2.71, 23.25], [2.81, 0.02, 23.25], [0.97, 7.96, 23.25], [2.86, 3.21, 23.25], [1.05, 0.78, 23.25], [2.85, 8.68, 23.25], [0.86, 6.0, 23.25], [0.02, 0.02, 24.93], [3.82, 8.04, 24.86], [5.68, 5.35, 24.88], [3.78, 2.64, 24.87], [5.71, 8.56, 24.85], [3.92, 6.11, 24.91], [5.66, 3.35, 24.86], [3.68, 0.68, 24.86], [2.92, 5.37, 26.61], [0.93, 2.72, 26.47], [2.85, 0.04, 26.5], [0.95, 7.99, 26.46], [2.82, 3.25, 26.47], [1.07, 0.79, 26.59], [2.83, 8.7, 26.47], [0.9, 6.04, 26.48], [0.2, 0.12, 28.4], [3.76, 8.13, 28.11], [0.16, 5.38, 28.15], [3.71, 2.67, 28.1], [5.67, 8.63, 28.02], [4.02, 6.18, 28.25], [5.58, 3.4, 28.0], [3.77, 0.71, 28.07], [0.38, 0.11, 43.38], [3.22, 0.11, 41.62], [0.39, 0.12, 39.69], [3.22, 0.12, 37.73], [0.38, 0.12, 35.87], [3.16, 0.14, 33.98], [0.21, 0.14, 32.08], [3.15, 0.23, 30.22], [0.41, 5.44, 43.38], [3.25, 5.45, 41.62], [0.41, 5.46, 39.69], [3.24, 5.46, 37.73], [0.41, 5.46, 35.87], [3.15, 5.48, 34.0], [0.17, 5.47, 32.28], [3.2, 5.53, 30.25], [3.23, 2.78, 43.38], [0.4, 2.78, 41.62], [3.24, 2.79, 39.69], [0.39, 2.79, 37.73], [3.23, 2.79, 35.87], [0.5, 2.75, 33.98], [3.49, 2.81, 32.15], [0.5, 2.99, 30.2], [3.26, 8.11, 43.38], [0.42, 8.11, 41.62], [3.27, 8.12, 39.69], [0.42, 8.12, 37.73], [3.26, 8.12, 35.87], [0.51, 8.18, 33.96], [3.47, 8.17, 32.11], [0.49, 8.03, 30.17]], "largest_force_eV_per_A": 0.067}, "run_times": ["structure search with the learned potential PET-MAD and D3 (144 atoms): 408 s on 16 vCPUs (AMD EPYC).", "r²SCAN+rVV10 potentials and edges of a bulk crystal in our DFT code (8 atoms): 13 s on 16 vCPUs (AMD EPYC).", "HSE06 band edges of a bulk crystal in our DFT code (8 atoms): 9 s on 16 vCPUs (Intel Xeon).", "r²SCAN+rVV10 relaxation of a slab in our DFT code, 2 runs (112 to 144 atoms): 121 to 447 s each on 16 vCPUs (AMD EPYC).", "r²SCAN+rVV10 single point of a slab in our DFT code (144 atoms): 221 s on 60 vCPUs (Intel Xeon).", "r²SCAN+rVV10 single point of a slab in our DFT code, 2 runs (32 to 112 atoms): 91 to 159 s each on 16 vCPUs (AMD EPYC, Intel Xeon).", "r²SCAN+rVV10 relaxation of a slab in our DFT code (32 atoms): 67 s on 16 vCPUs (AMD EPYC)."]}